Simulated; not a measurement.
{"material": "P4₂/mnm MgF₂(100) on R3c LiNbO₃(11-20)", "family": "junctions of semiconductors and insulators", "design": {"substrate": "LiNbO3", "film": "MgF2", "fit": 1}, "method": "One abrupt interface between two stoichiometric slabs in vacuum, at 0 K, with the film strained to the substrate. Indices are on the axes of each space group's standard setting. Each crystal was relaxed beforehand in r²SCAN+rVV10 in VASP. The learned potential PET-MAD ranked its faces and endings, and with D3 chose the arrangement, and but for magnetic metals and some other magnets set the film's thinning and inner displacements and each slab's far face, which DFT holds as they are. r²SCAN+rVV10 in our DFT code (PAW, 480 eV, dipole correction) relaxed up to 6 Å on each side of the interface, and the same atoms of each slab alone, for up to three pairs of endings. The values are those of the pair with the highest work of separation less the cost of its two cuts, which is the potential's less what the bare slabs gain in DFT. Band edges are those of the unstrained bulk crystals in HSE06, plus any spin–orbit shift from r²SCAN in VASP, lined up by the atoms' potentials in each slab's middle, and followed to the interface along any field there.", "check_against_measurements": {"summary": "The valence offsets were compared with published measurements on 103 pairs, whatever face was measured, and the conduction offsets on 40, many of them derived from measured gaps. They were 0.91 and 0.93 eV off (root mean square). Half of the valence offsets were within 0.38 eV, but 19 missed by over 1 eV, and the worst by 3.9 eV. Sorted afterwards, those with a face that is said to be made neutral by a partly filled plane, or with a warning of a field, did no better than predicting no change, and those with a gap of over 6 eV were about 1.2 eV off. The work and the dipole are unchecked. About a fifth of the library was added after this comparison: most of its magnets, ordered alloys and semimetals, every crystal of over 24 atoms, and those with Pr, Nd or a noble gas.", "properties": {"valence offset": {"bar": "missed, with a mean error in a change of 0.92 eV, against a bar of 0.35 and 1.76 for predicting no change", "least_change_taken_as_resolved": "0.95 eV"}, "conduction offset": {"bar": "missed, with a mean error in a change of 0.70 eV, against a bar of 0.35 and 1.42 for predicting no change", "least_change_taken_as_resolved": "0.95 eV"}}}, "known_limit": "Our DFT code often warns that a k-mesh, which is shifted off Γ, lacks the crystal's symmetry. For 107 bulk crystals with that warning, the HSE06 gaps were within 0.1 eV of VASP's. Its effect on the slabs is untested.", "warnings": ["Nothing tests how far the two crystals would react in time, or whether this interface could be grown. Other faces, endings or oxygen contents can give very different values."], "caution": "Some of these results are doubtful; see the notes after them.", "substrate": {"formula": "LiNbO3", "space_group": "R3c", "lattice_lengths_A": [5.112, 5.112, 13.817], "face": "(11-20)", "cells_in_the_ending": 1, "outer_planes_before_relaxing": "O, O at 0.7 Å, O at 1.0 Å, Li₂Nb₂ at 1.7 Å (the cut goes through a plane of O₃, and leaves it partly filled, with O)", "on_the_relaxed_bare_face": "each element's outermost atom lies at a depth of 0.0 Å for O, 1.3 Å for Nb and 1.6 Å for Li", "hse06_gap_eV": 5.04, "r2scan_rvv10_gap_without_spin_orbit_coupling_eV": 4.02, "spin_orbit_coupling_included": true, "bare_ionisation_energy_eV": 9.15, "bare_electron_affinity_eV": 4.12}, "film": {"formula": "MgF2", "space_group": "P4_2/mnm", "lattice_lengths_A": [4.586, 4.586, 3.027], "face": "(100)", "cells_in_the_ending": 1, "outer_planes_before_relaxing": "F, Mg at 0.9 Å, F at 1.8 Å, F at 2.3 Å", "on_the_relaxed_bare_face": "each element's outermost atom lies at a depth of 0.0 Å for F and 1.0 Å for Mg", "note": "The lattice lengths are the unstrained crystal's, and the bare levels the strained film's.", "hse06_gap_eV": 9.63, "r2scan_rvv10_gap_without_spin_orbit_coupling_eV": 8.14, "spin_orbit_coupling_included": false, "bare_ionisation_energy_eV": 11.78, "bare_electron_affinity_eV": 2.14}, "fit": "3 cells of MgF₂(100) on 1 of LiNbO₃(11-20), with [011] along [1-10-1], in 40.8 Å² and 152 atoms; the film is strained by +0.4% and −2.5% in the plane and +1.0% along its normal", "values": {"valence_offset_eV": -2.0, "conduction_offset_eV": 2.59, "work_of_separation_J_per_m2": 1.77, "shortest_distance_across_A": 1.82, "interface_dipole_eV": 0.62, "alignment": "straddling (type I), with the lower conduction edge in LiNbO₃ and the higher valence edge in LiNbO₃"}, "standard_errors": {"work_of_separation_J_per_m2": 0.05, "valence_offset_eV": 0.09, "conduction_offset_eV": 0.09, "interface_dipole_eV": 0.34, "shortest_distance_across_A": 0.02}, "definitions": {"valence_offset_eV": "The film's valence edge less the substrate's.", "conduction_offset_eV": "The film's conduction edge less the substrate's.", "work_of_separation_J_per_m2": "The energy to part the interface into two relaxed slabs, with the film still strained.", "shortest_distance_across_A": "The shortest distance between an atom of the substrate and one of the film.", "interface_dipole_eV": "How far joining raises the film's levels against the substrate's, from where a common vacuum level puts them.", "standard_errors": "Rough allowances for tied endings, a field in a slab, charge in r²SCAN's bands or a semimetal's gap on the k-mesh. They aren't statistical, and leave out the method's own error."}, "search": ["the learned potential PET-MAD, with D3's dispersion, relaxed 32 placings of 2 pairs of endings, and has a work of separation of 1.76 J/m² for this one", "LiNbO₃ ends, before relaxing and in one cell of its face, in O, O at 0.7 Å, O at 1.0 Å, Li₂Nb₂ at 1.7 Å (the cut goes through a plane of O₃, and leaves it partly filled, with O)", "MgF₂ ends, before relaxing and in one cell of its face, in F, Mg at 0.9 Å, F at 1.8 Å, F at 2.3 Å"], "other_endings": ["in the same DFT with LiNbO₃ ending in O₂, O at 0.3 Å, Li₂Nb₂ at 1.0 Å, O₂ at 1.8 Å, which ranks 0.03 J/m² behind: valence offset −2.19 eV, conduction offset +2.41 eV, dipole +1.31 eV and work of separation 1.88 J/m², with a bare ionisation energy of 8.28 eV for LiNbO₃ and F–Li nearest across (its joined cell's furthest atom, of Li, moved 0.34 Å)", "another pair of endings ties with the first, in this ranking or in the potential's alone, so its values could have come first"], "bonding": "shortest distance across 1.82 Å (F–Li, the film's atom first); contacts within 1.17 times their covalent radii and 0.7 Å of both atoms' shortest: F–Li 2.5 per nm² at 1.82 Å, Mg–O 7.4 per nm² at 2.00–2.14 Å, F–Nb 4.9 per nm² at 2.14–2.23 Å", "structure": {"cell_A": [[5.47, 0.0, 0.0], [0.692, 7.455, 0.0], [0.0, 0.0, 53.76]], "symbols": "O O O Li Li Nb Nb O O O O O O Li Li Nb Nb O O O O O O Li Li Nb Nb O O O O O O Li Li Nb Nb O O O O O O Li Li Nb Nb O O O O O O Li Li Nb Nb O O O O O O Li Li Nb Nb O O O O O O Li Li Nb Nb O O O F Mg F F Mg F F Mg F F Mg F F Mg F F Mg F F Mg F F Mg F F Mg F F Mg F F Mg F F Mg F F Mg F F Mg F F Mg F F Mg F F Mg F F Mg F F Mg F F Mg F F Mg F F Mg F F Mg F F Mg F", "substrate_atoms": 80, "positions_from_the_learned_potential_A": [[4.63, 2.17, 7.23], [4.81, 6.32, 7.88], [1.18, 4.06, 8.11], [2.99, 3.81, 8.97], [3.47, 7.31, 8.85], [0.3, 2.28, 8.52], [0.8, 5.88, 8.76], [0.87, 0.36, 8.72], [2.83, 5.6, 9.7], [4.56, 2.82, 9.83], [1.86, 2.66, 10.29], [5.57, 5.58, 10.46], [3.44, 0.35, 10.68], [6.06, 7.44, 11.52], [0.36, 3.65, 11.3], [3.61, 5.85, 11.37], [3.25, 2.11, 11.35], [3.69, 4.09, 12.01], [5.2, 1.8, 12.26], [2.16, 6.52, 12.35], [4.91, 6.5, 12.93], [2.45, 1.79, 13.02], [0.98, 4.07, 13.26], [3.08, 3.73, 13.92], [2.74, 0.0, 13.92], [0.55, 2.1, 13.92], [0.89, 5.83, 13.92], [0.64, 0.35, 14.59], [2.79, 5.52, 14.82], [4.56, 2.76, 14.91], [1.82, 2.76, 15.49], [5.53, 5.52, 15.58], [3.37, 0.35, 15.81], [0.0, 0.0, 16.48], [0.35, 3.73, 16.48], [3.63, 5.83, 16.48], [3.28, 2.1, 16.48], [3.72, 4.07, 17.14], [5.18, 1.79, 17.38], [2.17, 6.49, 17.47], [4.91, 6.49, 18.04], [2.44, 1.79, 18.13], [0.98, 4.07, 18.37], [3.08, 3.73, 19.03], [2.74, 0.0, 19.03], [0.55, 2.1, 19.03], [0.89, 5.83, 19.03], [0.64, 0.35, 19.7], [2.79, 5.52, 19.94], [4.56, 2.76, 20.02], [1.82, 2.76, 20.6], [5.53, 5.52, 20.69], [3.37, 0.35, 20.93], [0.0, 0.0, 21.59], [0.35, 3.73, 21.59], [3.63, 5.83, 21.59], [3.28, 2.1, 21.59], [3.72, 4.07, 22.25], [5.16, 1.8, 22.54], [2.15, 6.48, 22.57], [4.87, 6.51, 23.15], [2.43, 1.79, 23.25], [0.93, 4.08, 23.47], [3.04, 3.68, 24.11], [2.71, 0.01, 24.11], [0.63, 2.07, 24.2], [0.84, 5.82, 24.12], [0.64, 0.31, 24.8], [2.74, 5.43, 24.95], [4.52, 2.77, 25.12], [1.8, 2.72, 25.71], [5.51, 5.55, 25.81], [3.34, 0.31, 26.01], [6.1, 7.32, 26.91], [0.54, 3.84, 26.65], [3.52, 5.81, 26.57], [3.53, 2.09, 26.64], [3.71, 4.1, 27.42], [2.2, 6.51, 27.6], [5.01, 1.67, 27.65], [1.63, 6.29, 46.53], [1.91, 4.72, 45.53], [5.67, 5.38, 44.69], [2.99, 5.41, 44.06], [3.01, 7.18, 43.18], [0.72, 3.96, 42.29], [1.86, 6.44, 41.76], [1.87, 4.69, 40.86], [5.77, 5.44, 39.94], [3.03, 5.44, 39.45], [3.01, 7.18, 38.54], [0.71, 3.95, 37.63], [1.85, 6.43, 37.14], [1.87, 4.69, 36.22], [5.77, 5.44, 35.31], [3.03, 5.44, 34.82], [3.01, 7.18, 33.91], [0.72, 3.95, 33.0], [1.88, 6.44, 32.47], [1.87, 4.68, 31.56], [5.74, 5.44, 30.7], [3.04, 5.42, 30.13], [3.02, 7.2, 29.29], [0.79, 3.99, 28.45], [3.22, 3.81, 46.53], [3.5, 2.23, 45.53], [1.8, 2.89, 44.69], [4.58, 2.92, 44.06], [4.6, 4.69, 43.18], [2.32, 1.47, 42.29], [3.45, 3.96, 41.76], [3.46, 2.21, 40.86], [1.89, 2.96, 39.94], [4.63, 2.96, 39.45], [4.61, 4.69, 38.54], [2.3, 1.46, 37.63], [3.44, 3.94, 37.14], [3.46, 2.21, 36.22], [1.89, 2.96, 35.31], [4.63, 2.96, 34.82], [4.61, 4.69, 33.91], [2.31, 1.46, 33.01], [3.44, 3.96, 32.49], [3.45, 2.21, 31.59], [1.85, 2.91, 30.7], [4.57, 2.94, 30.16], [4.63, 4.66, 29.26], [2.35, 1.56, 28.35], [4.82, 1.32, 46.53], [5.79, 7.2, 45.53], [3.39, 0.41, 44.69], [0.7, 0.44, 44.06], [0.72, 2.21, 43.18], [4.6, 6.44, 42.29], [5.05, 1.47, 41.76], [5.75, 7.18, 40.86], [3.48, 0.47, 39.94], [0.75, 0.47, 39.45], [0.73, 2.21, 38.54], [4.59, 6.43, 37.63], [5.03, 1.46, 37.14], [5.75, 7.18, 36.22], [3.48, 0.47, 35.31], [0.75, 0.47, 34.82], [0.73, 2.21, 33.91], [4.6, 6.44, 33.0], [5.04, 1.47, 32.49], [5.76, 7.18, 31.58], [3.47, 0.46, 30.69], [0.72, 0.46, 30.11], [0.68, 2.22, 29.22], [4.69, 6.44, 28.35]], "relaxed_positions_A": [[4.63, 2.17, 7.23], [4.81, 6.32, 7.88], [1.18, 4.06, 8.11], [2.99, 3.81, 8.97], [3.47, 7.31, 8.85], [0.3, 2.28, 8.52], [0.8, 5.88, 8.76], [0.87, 0.36, 8.72], [2.83, 5.6, 9.7], [4.56, 2.82, 9.83], [1.86, 2.66, 10.29], [5.57, 5.58, 10.46], [3.44, 0.35, 10.68], [6.06, 7.44, 11.52], [0.36, 3.65, 11.3], [3.61, 5.85, 11.37], [3.25, 2.11, 11.35], [3.69, 4.09, 12.01], [5.2, 1.8, 12.26], [2.16, 6.52, 12.35], [4.91, 6.5, 12.93], [2.45, 1.79, 13.02], [0.98, 4.07, 13.26], [3.08, 3.73, 13.92], [2.74, 0.0, 13.92], [0.55, 2.1, 13.92], [0.89, 5.83, 13.92], [0.64, 0.35, 14.59], [2.79, 5.52, 14.82], [4.56, 2.76, 14.91], [1.82, 2.76, 15.49], [5.53, 5.52, 15.58], [3.37, 0.35, 15.81], [0.0, 0.0, 16.48], [0.35, 3.73, 16.48], [3.63, 5.83, 16.48], [3.28, 2.1, 16.48], [3.72, 4.07, 17.14], [5.18, 1.79, 17.38], [2.17, 6.49, 17.47], [4.91, 6.49, 18.04], [2.44, 1.79, 18.13], [0.98, 4.07, 18.37], [3.08, 3.73, 19.03], [2.74, 0.0, 19.03], [0.55, 2.1, 19.03], [0.89, 5.83, 19.03], [0.64, 0.35, 19.7], [2.79, 5.52, 19.94], [4.56, 2.76, 20.02], [1.82, 2.76, 20.6], [5.53, 5.52, 20.69], [3.37, 0.35, 20.93], [0.0, 0.0, 21.59], [0.35, 3.73, 21.59], [3.63, 5.83, 21.59], [3.28, 2.1, 21.59], [3.72, 4.07, 22.25], [5.16, 1.8, 22.54], [2.15, 6.47, 22.57], [4.87, 6.51, 23.15], [2.42, 1.79, 23.25], [0.93, 4.08, 23.48], [3.05, 3.68, 24.12], [2.72, 0.01, 24.11], [0.63, 2.08, 24.2], [0.84, 5.82, 24.13], [0.63, 0.31, 24.8], [2.74, 5.43, 24.96], [4.52, 2.76, 25.13], [1.8, 2.71, 25.72], [5.51, 5.54, 25.82], [3.34, 0.31, 26.03], [6.11, 7.33, 26.92], [0.53, 3.83, 26.68], [3.52, 5.82, 26.58], [3.53, 2.1, 26.66], [3.72, 4.1, 27.43], [2.21, 6.51, 27.61], [5.01, 1.68, 27.66], [1.63, 6.29, 46.57], [1.91, 4.72, 45.57], [5.67, 5.38, 44.73], [2.99, 5.41, 44.1], [3.01, 7.18, 43.22], [0.73, 3.96, 42.33], [1.86, 6.44, 41.8], [1.87, 4.69, 40.89], [5.77, 5.44, 39.97], [3.03, 5.44, 39.49], [3.01, 7.18, 38.57], [0.71, 3.95, 37.66], [1.85, 6.43, 37.17], [1.87, 4.69, 36.26], [5.77, 5.44, 35.34], [3.03, 5.44, 34.85], [3.01, 7.18, 33.94], [0.72, 3.95, 33.03], [1.88, 6.44, 32.5], [1.87, 4.68, 31.58], [5.75, 5.44, 30.73], [3.04, 5.42, 30.16], [3.02, 7.2, 29.31], [0.79, 3.99, 28.47], [3.22, 3.81, 46.57], [3.5, 2.24, 45.57], [1.8, 2.89, 44.73], [4.58, 2.93, 44.1], [4.6, 4.69, 43.22], [2.32, 1.47, 42.33], [3.46, 3.96, 41.8], [3.46, 2.21, 40.89], [1.89, 2.96, 39.97], [4.63, 2.96, 39.49], [4.61, 4.69, 38.57], [2.3, 1.46, 37.66], [3.44, 3.94, 37.17], [3.46, 2.21, 36.26], [1.89, 2.96, 35.34], [4.63, 2.96, 34.85], [4.61, 4.69, 33.94], [2.31, 1.46, 33.04], [3.44, 3.96, 32.52], [3.45, 2.21, 31.62], [1.85, 2.91, 30.73], [4.57, 2.94, 30.19], [4.64, 4.66, 29.29], [2.35, 1.57, 28.37], [4.82, 1.32, 46.57], [5.79, 7.21, 45.57], [3.39, 0.41, 44.73], [0.7, 0.44, 44.1], [0.72, 2.21, 43.22], [4.6, 6.44, 42.33], [5.05, 1.47, 41.8], [5.75, 7.18, 40.89], [3.49, 0.47, 39.97], [0.75, 0.47, 39.49], [0.73, 2.21, 38.57], [4.59, 6.43, 37.66], [5.03, 1.46, 37.17], [5.75, 7.18, 36.26], [3.49, 0.47, 35.34], [0.75, 0.47, 34.85], [0.73, 2.21, 33.94], [4.6, 6.44, 33.03], [5.04, 1.47, 32.52], [5.76, 7.18, 31.61], [3.47, 0.46, 30.71], [0.72, 0.46, 30.14], [0.68, 2.22, 29.25], [4.69, 6.44, 28.37]], "largest_force_eV_per_A": 0.076}, "notes_on_the_results": {"warnings": ["LiNbO₃'s bare levels, and so the dipole, are those of its partly filled plane, and may be far from a real surface's. So may the line-up, where the crystals hardly bond.", "The joined cell has rearranged, moving an atom of O in LiNbO₃ by 2.7 Å, and another search could end elsewhere."]}, "run_times": ["structure search with the learned potential PET-MAD and D3 (152 atoms): 363 s on 16 vCPUs (AMD EPYC).", "r²SCAN+rVV10 potentials and edges of a bulk crystal in our DFT code, 2 runs (6 to 10 atoms): 3 to 6 s each on 16 vCPUs (AMD EPYC).", "HSE06 band edges of a bulk crystal in our DFT code, 2 runs (6 to 10 atoms): 5 to 9 s each on 16 vCPUs (AMD EPYC, Intel Xeon).", "r²SCAN+rVV10 relaxation of a slab in our DFT code, 5 runs (72 to 152 atoms): 43 to 297 s each on 16 vCPUs (AMD EPYC, Intel Xeon).", "r²SCAN+rVV10 single point of a slab in our DFT code, 5 runs (72 to 152 atoms): 22 to 137 s each on 16 vCPUs (AMD EPYC, Intel Xeon)."]}